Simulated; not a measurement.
{"series": "Wet etching by NH₂O⁻, with 3 further water molecules: Si–H, with F or SiH₃ on the centre", "what_changes": "the number of SiH₃ groups on the centre", "about": "These values are gathered from the members' own records, and the series may have further members that aren't given here. A pair of members is compared in the methods that have both. The methods disagree on it if two put it in opposite orders, each by more than any stated margin, and it's otherwise too close to tell if one is within that margin. Signs are counted likewise. A percentage is null where the mean size is within the margin. Agreement between methods doesn't show that they're right.", "quantities": [{"quantity": "the free-energy barrier at 25 °C, in kJ/mol, as the largest rise from the separate reactants, their complex or an intermediate", "methods_and_checks": ["Each cluster is a free molecule, whose name gives the bond that breaks after a dash, or as atoms 1 and 2 of its SMILES, and one step's rate isn't a film's etch rate. The functionals' values are def2-TZVPD single points by PySCF 2.15.1, in SMD water unless another continuum is named, on B3LYP-D4's structures, which a learned potential proposed, and with B3LYP-D4's vibrations. Any CCSD(T) is Psi4 1.11's DLPNO, with MP2's correction to the basis limit and ωB97M-V's solvation. The separate reactants are the cluster alone, and the etchant with its waters, each at 1 mol/L but for water, which is pure. Every method's barrier is along the path whose top is the lowest found by ωB97M-V, though it may start from a minimum beside that path, and every method's highest free energy is on that same path, which needn't be the lowest by the other methods. These calculations missed their check against measurements. ωB97M-V's barriers are 13 kJ/mol (17%) off on average for molecules in water, and order 49 of 53 clearly different pairs rightly, but its differences are about as far off as the measured ones are large. Against films' etch rates it's 27 kJ/mol (30%) off for Si, Ge and their compounds, and 44 (54%) too low for metals' oxides. It orders only 24 of 35 clear pairs of films rightly, and wrongly makes nitride faster than silica in dilute HF, and Ge slower than Si in H₂O₂."], "members": [{"member": "SiF₃–H", "note": "Associative.", "ωB97M-V": 49.8, "PBE0-D3(BJ)": 46.5, "r²SCAN-D4": 44.1, "LC-ωPBE-D3(BJ)": 47.7, "CCSD(T)": 57.3, "ωB97M-V in C-PCM": 57.5}, {"member": "Si(SiH₃)F₂–H", "note": "Associative.", "ωB97M-V": 59.5, "PBE0-D3(BJ)": 52.2, "r²SCAN-D4": 40.1, "LC-ωPBE-D3(BJ)": 58.0, "CCSD(T)": 67.7, "ωB97M-V in C-PCM": 61.2}, {"member": "Si(SiH₃)₂F–H", "note": "Associative.", "ωB97M-V": 77.2, "PBE0-D3(BJ)": 66.7, "r²SCAN-D4": 64.9, "LC-ωPBE-D3(BJ)": 80.4, "CCSD(T)": 85.0, "ωB97M-V in C-PCM": 79.9}, {"member": "Si(SiH₃)₃–H", "note": "Associative.", "ωB97M-V": 84.2, "PBE0-D3(BJ)": 85.6, "r²SCAN-D4": 76.5, "LC-ωPBE-D3(BJ)": 89.6, "CCSD(T)": 99.5, "ωB97M-V in C-PCM": 85.9}], "agreement": {"margin": 4.0, "all methods": {"on_each_member's_sign": {"agree": 4, "disagree": 0}, "on_each_pair's_order": {"agree": 5, "disagree": 0, "too_close_to_tell": 1}}, "PBE0-D3(BJ) against ωB97M-V": {"on_each_member's_sign": {"agree": 4, "disagree": 0}, "on_each_pair's_order": {"agree": 6, "disagree": 0}, "mean_difference": -4.93, "mean_absolute_difference_as_percent_of_the_mean_size": 8.3, "mean_absolute_difference_in_changes_between_members_as_percent_of_their_mean_size": 32.8}, "r²SCAN-D4 against ωB97M-V": {"on_each_member's_sign": {"agree": 4, "disagree": 0}, "on_each_pair's_order": {"agree": 5, "disagree": 0, "too_close_to_tell": 1}, "mean_difference": -11.3, "mean_absolute_difference_as_percent_of_the_mean_size": 16.7, "mean_absolute_difference_in_changes_between_members_as_percent_of_their_mean_size": 37.8}, "LC-ωPBE-D3(BJ) against ωB97M-V": {"on_each_member's_sign": {"agree": 4, "disagree": 0}, "on_each_pair's_order": {"agree": 6, "disagree": 0}, "mean_difference": 1.25, "mean_absolute_difference_as_percent_of_the_mean_size": 4.5, "mean_absolute_difference_in_changes_between_members_as_percent_of_their_mean_size": 22.5}, "CCSD(T) against ωB97M-V": {"on_each_member's_sign": {"agree": 4, "disagree": 0}, "on_each_pair's_order": {"agree": 6, "disagree": 0}, "mean_difference": 9.7, "mean_absolute_difference_as_percent_of_the_mean_size": 14.3, "mean_absolute_difference_in_changes_between_members_as_percent_of_their_mean_size": 19.7}, "ωB97M-V in C-PCM against ωB97M-V": {"on_each_member's_sign": {"agree": 4, "disagree": 0}, "on_each_pair's_order": {"agree": 5, "disagree": 0, "too_close_to_tell": 1}, "mean_difference": 3.45, "mean_absolute_difference_as_percent_of_the_mean_size": 5.1, "mean_absolute_difference_in_changes_between_members_as_percent_of_their_mean_size": 15.7}}}, {"quantity": "the path's highest free energy above the separate reactants at 25 °C, in kJ/mol", "methods_and_checks": ["Each cluster is a free molecule, whose name gives the bond that breaks after a dash, or as atoms 1 and 2 of its SMILES, and one step's rate isn't a film's etch rate. The functionals' values are def2-TZVPD single points by PySCF 2.15.1, in SMD water unless another continuum is named, on B3LYP-D4's structures, which a learned potential proposed, and with B3LYP-D4's vibrations. Any CCSD(T) is Psi4 1.11's DLPNO, with MP2's correction to the basis limit and ωB97M-V's solvation. The separate reactants are the cluster alone, and the etchant with its waters, each at 1 mol/L but for water, which is pure. Every method's barrier is along the path whose top is the lowest found by ωB97M-V, though it may start from a minimum beside that path, and every method's highest free energy is on that same path, which needn't be the lowest by the other methods. These calculations missed their check against measurements. ωB97M-V's barriers are 13 kJ/mol (17%) off on average for molecules in water, and order 49 of 53 clearly different pairs rightly, but its differences are about as far off as the measured ones are large. Against films' etch rates it's 27 kJ/mol (30%) off for Si, Ge and their compounds, and 44 (54%) too low for metals' oxides. It orders only 24 of 35 clear pairs of films rightly, and wrongly makes nitride faster than silica in dilute HF, and Ge slower than Si in H₂O₂."], "members": [{"member": "SiF₃–H", "ωB97M-V": 45.7, "PBE0-D3(BJ)": 46.5, "r²SCAN-D4": 44.1, "LC-ωPBE-D3(BJ)": 47.7, "CCSD(T)": 48.1, "ωB97M-V in C-PCM": 50.4}, {"member": "Si(SiH₃)F₂–H", "ωB97M-V": 31.4, "PBE0-D3(BJ)": 32.4, "r²SCAN-D4": 28.0, "LC-ωPBE-D3(BJ)": 35.9, "CCSD(T)": 38.5, "ωB97M-V in C-PCM": 32.3}, {"member": "Si(SiH₃)₂F–H", "ωB97M-V": 39.0, "PBE0-D3(BJ)": 36.3, "r²SCAN-D4": 32.3, "LC-ωPBE-D3(BJ)": 47.2, "CCSD(T)": 55.1, "ωB97M-V in C-PCM": 42.8}, {"member": "Si(SiH₃)₃–H", "ωB97M-V": 84.2, "PBE0-D3(BJ)": 85.6, "r²SCAN-D4": 76.5, "LC-ωPBE-D3(BJ)": 89.6, "CCSD(T)": 99.5, "ωB97M-V in C-PCM": 85.9}], "agreement": {"margin": 4.0, "all methods": {"on_each_member's_sign": {"agree": 4, "disagree": 0}, "on_each_pair's_order": {"agree": 4, "disagree": 1, "too_close_to_tell": 1}}, "PBE0-D3(BJ) against ωB97M-V": {"on_each_member's_sign": {"agree": 4, "disagree": 0}, "on_each_pair's_order": {"agree": 5, "disagree": 0, "too_close_to_tell": 1}, "mean_difference": 0.125, "mean_absolute_difference_as_percent_of_the_mean_size": 2.9, "mean_absolute_difference_in_changes_between_members_as_percent_of_their_mean_size": 7.6}, "r²SCAN-D4 against ωB97M-V": {"on_each_member's_sign": {"agree": 4, "disagree": 0}, "on_each_pair's_order": {"agree": 6, "disagree": 0}, "mean_difference": -4.85, "mean_absolute_difference_as_percent_of_the_mean_size": 9.7, "mean_absolute_difference_in_changes_between_members_as_percent_of_their_mean_size": 13.1}, "LC-ωPBE-D3(BJ) against ωB97M-V": {"on_each_member's_sign": {"agree": 4, "disagree": 0}, "on_each_pair's_order": {"agree": 5, "disagree": 0, "too_close_to_tell": 1}, "mean_difference": 5.02, "mean_absolute_difference_as_percent_of_the_mean_size": 10.0, "mean_absolute_difference_in_changes_between_members_as_percent_of_their_mean_size": 11.8}, "CCSD(T) against ωB97M-V": {"on_each_member's_sign": {"agree": 4, "disagree": 0}, "on_each_pair's_order": {"agree": 5, "disagree": 1}, "mean_difference": 10.2, "mean_absolute_difference_as_percent_of_the_mean_size": 20.4, "mean_absolute_difference_in_changes_between_members_as_percent_of_their_mean_size": 29.9}, "ωB97M-V in C-PCM against ωB97M-V": {"on_each_member's_sign": {"agree": 4, "disagree": 0}, "on_each_pair's_order": {"agree": 6, "disagree": 0}, "mean_difference": 2.77, "mean_absolute_difference_as_percent_of_the_mean_size": 5.5, "mean_absolute_difference_in_changes_between_members_as_percent_of_their_mean_size": 8.2}}}]}